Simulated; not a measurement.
{"formula": "Cs2CaNb6Cl18", "space_group": "R-3", "property": "orbital make-up of the electronic states", "method": {"name": "r²SCAN+rVV10, with Löwdin's projections of the states", "program": "our DFT code", "known_error": "In our tests on 61 crystals, our DFT code and VASP agreed within 0.05 eV on a centre and 1 point on a share nine times in ten, but another choice of orbitals often changes a share by 10 to 60% of itself, and typically moves a centre by 0.1 eV, or by 0.3 for an early metal's d and 0.7 for a metal's p."}, "notes": ["Our DFT code projects the states on free atoms' orbitals, made orthogonal by Löwdin's method, and our own script averages over energy, so counts and shares are approximate.", "A shell's centre is the mean energy of the middle 80% of its filled states, over all its element's atoms, and its marks are the means around their 10% and 90% points. Its count includes its share of the bonds, so a formally empty shell has one too.", "Energies are from the valence-band top, and states are counted down to −17 eV. A shell may have gaps between its marks, so its centre is a mean and needn't be a level. Weight in a distant band can pull a mark far out, and the centre too.", "The shares of the highest filled and the lowest empty state are means over any states that are degenerate with them. Those within 0.3 eV can differ, since a flatter band nearby can outweigh that state.", "The rest of the states lies in shells that aren't named, such as most elements' outer s, or in no orbital, as between the atoms. Most metals' empty p shells aren't projected on, so their neighbours' counts and shares take in part of that weight.", "The empty d shell of Ca is projected on for the shares, and not for the counts.", "The empty d shell of Cs isn't projected on, so the other atoms' shares take in part of that weight.", "The d shell of Ca is wide enough to take in part of the neighbours' states, so its weight in the filled states can be too high.", "These states are calculated without spin–orbit coupling, which would split Cs 5p.", "The remaining notes are on the crystal's structure and ground state.", "The gap of a halide in r²SCAN+rVV10 is typically 25 to 35% too narrow, by our tests."], "structure": {"cell": {"a": 9.372, "c": 25.891}, "sites": [["Cs", "6c", 0, 0, 0.2766], ["Ca", "3a", 0, 0, 0], ["Nb", "18f", 0.0393, 0.1965, 0.5459], ["Cl", "18f", 0.0255, 0.2506, 0.9385], ["Cl", "18f", 0.0459, 0.2321, 0.3914], ["Cl", "18f", 0.0546, 0.2508, 0.1661]], "relaxed_in": "r²SCAN+rVV10", "starting_structure": "a guess, made by putting other elements into another crystal's structure, and relaxing or resizing it with learned potentials"}, "values": {"filled_shells": {"Cs 5p": {"electrons_per_atom": 6.0, "centre_eV": -8.33, "lower_mark_eV": -8.4, "upper_mark_eV": -7.5}, "Nb 4d": {"electrons_per_atom": 3.8, "centre_eV": -3.1, "lower_mark_eV": -7.1, "upper_mark_eV": -0.8}, "Cl 3p": {"electrons_per_atom": 5.4, "centre_eV": -4.27, "lower_mark_eV": -6.0, "upper_mark_eV": -2.5}}, "shares_within_0.3_eV_of_the_valence_band_top_percent": {"Nb 4d": 62, "Cl 3p": 32, "the rest": 6}, "shares_within_0.3_eV_of_the_conduction_band_bottom_percent": {"Nb 4d": 82, "Cl 3p": 15, "the rest": 3}, "shares_of_the_highest_filled_state_percent": {"Nb 4d": 62, "Cl 3p": 33, "the rest": 5}, "shares_of_the_lowest_empty_state_percent": {"Nb 4d": 81, "Cl 3p": 13, "the rest": 6}}, "ground_state": {"method": "r²SCAN+rVV10", "program": "our DFT code", "energy_above_hull_meV_per_atom": 0, "magnetic_order": "none"}, "notes_on_the_results": {"notes": ["The highest energy at which Cs 5p holds most of the states is −8.29 eV, and the next band begins 1.65 eV above that."]}, "run_times": {"this_property": ["Our DFT code, r²SCAN+rVV10 single point with density of states, 2 runs (27 atoms, 4×4×4 k-mesh, 7×7×7 k-mesh for the density of states): 76 to 92 s each on 16 vCPUs (Intel Xeon).", "Of these, the runs added for the analysis of the shells (methods run: r²SCAN+rVV10) used 20 vCPU-minutes.", "Of these, the runs added for the analysis of the band edges (methods run: r²SCAN+rVV10) used 25 vCPU-minutes.", "A calculation may also rest on runs that weren't added for it."]}}